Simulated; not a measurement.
{"formula": "La3Bi5O12", "space_group": "I-43m", "property": "surface energy and band edges", "of": {"face": "(2 1 1)", "terminations": ["BiO, with 2 O at 0.52 Å, 2 O (out of Bi2O4) at 0.62 Å and 2 La at 0.86 Å beneath it as cut", "Bi2O2 (out of Bi2O4), with O at 0.57 Å and Bi2O2 at 0.97 Å beneath it as cut"]}, "method": {"name": "r²SCAN on a slab", "program": "dft"}, "notes": ["The cut isn't flat, but goes round some atoms.", "The slab's two sides differ, so its energy and stress are their means, and any pair of numbers is in the order of the terminations.", "The slab is bare and stoichiometric. A learned potential (PET-OMat) chose its cut.", "The values leave out spin–orbit coupling.", "The remaining notes are on the crystal's structure and ground state.", "With spin–orbit coupling a gap in r²SCAN is usually too narrow, so it needn't be nearer the real one than the gap without."], "caution": "Some of these results are doubtful; see the notes after them.", "structure": {"cell": {"a": 11.355}, "sites": [["La", "12d", 0.25, 0.5, 0], ["Bi", "8c", 0.2446, 0.2446, 0.2446], ["Bi", "12e", 0.2786, 0, 0], ["O", "24g", 0.1032, 0.1032, 0.3884], ["O", "24g", 0.1359, 0.1359, 0.6621]], "relaxed_in": "r²SCAN", "starting_structure": "a guess, made by putting other elements into another crystal's structure, and relaxing or resizing it with learned potentials", "slab": {"atoms": 200, "thickness_A": 23.2, "surface_cell": {"a": 9.83, "b": 16.06, "gamma": 90.0}}}, "values": {"mean_surface_energy_J_per_m2": null, "ionisation_energy_eV": null, "electron_affinity_eV": null}, "ground_state": {"method": "r²SCAN", "program": "dft", "energy_above_hull_meV_per_atom": 0, "magnetic_order": "none"}, "notes_on_the_results": {"notes": ["As cut, the slab has an electric field inside, from a polar cut or from charge that passes between its sides, and it wasn't relaxed. Another termination of this face needn't have one. Such a field tilts a slab's levels, and makes its energy depend on its thickness. So its figures are unreliable, and none is given as a value.", "The cut breaks 5.1 La–O (2.40 to 2.73 Å) and 4.4 Bi–O (2.07 to 2.28 Å) bonds per nm², besides 3.2 Bi–O (2.80 Å) contacts, for the two new faces together.", "The remaining notes are on the crystal's structure and ground state.", "The ground state's band edges weren't searched for again with spin–orbit coupling, so its gap with that may be too wide.", "Without spin–orbit coupling, a wide gap in r²SCAN of an oxide of Bi is typically within about 10% of the measured edge of absorption."], "on_the_method": {"known_error": "None applies, since it gives no value."}}, "run_times": {"this_property": ["The learned potential PET-OMat, first guess at the structure, which DFT may not use (40 atoms): 7 s on 4 vCPUs (Intel Xeon).", "The learned potential PET-OMat, screening and relaxations of candidate slabs, 6 runs: from 10 s (at most 128 atoms) to 7.5 min (at most 200 atoms, 3 faces) on 16 vCPUs (AMD EPYC), summing to 23 min.", "r²SCAN relaxation in a fixed cell, 4 runs (cell with vacuum): from 66 s (80 atoms, 4 k-points, 9 steps) to 2.5 min (200 atoms, 2 k-points, 7 steps) on 16 vCPUs (AMD EPYC), summing to 7.7 min.", "r²SCAN single point, 15 runs: from 26 s (80 atoms, 4 k-points, cell with vacuum) to 7.2 min (240 atoms, 16 k-points, cell with vacuum) on 16 vCPUs (AMD EPYC), summing to 40 min.", "r²SCAN single point, 4 runs (40 atoms): from 20 s (3×3×3 k-mesh) to 61 s (36 k-points) on 4 vCPUs (AMD EPYC), summing to 2.3 min.", "r²SCAN single point, 2 runs (200 atoms, 24 k-points, cell with vacuum): 7.7 to 9.0 min each on 32 vCPUs (AMD EPYC).", "r²SCAN single point with band energies, 2 runs (bands at 12 k-points, cell with vacuum): 3.4 min (120 atoms, 4 k-points) and 11 min (200 atoms, 6 k-points) on 16 vCPUs (AMD EPYC).", "r²SCAN single point with band energies, 2 runs (40 atoms, bands at 1 k-point): 17 s (2×2×2 k-mesh) and 25 s (3×3×3 k-mesh) on 4 vCPUs (AMD EPYC).", "HSE06 single point with band energies (40 atoms, 2×2×2 k-mesh, bands at 2 k-points): 64 s on 16 vCPUs (AMD EPYC).", "HSE06 single point, 2 runs (cell with vacuum): 4.6 min (120 atoms, 2 k-points) and 4.7 min (80 atoms, 4 k-points) on 16 vCPUs (AMD EPYC).", "Together these used 35 vCPU-hours.", "These runs were for 5 cuts of its faces together."]}}